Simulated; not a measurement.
{"material": "Im-3m W(100) on I4/mmm Ba₄As₂O(001)", "family": "metals on semiconductors and insulators", "design": {"substrate": "Ba4As2O", "film": "W", "fit": 1}, "method": "One abrupt interface between two stoichiometric slabs in vacuum, at 0 K, with the film strained to the substrate. Indices are on the axes of each space group's standard setting. Each crystal was relaxed beforehand in r²SCAN+rVV10 in VASP. The learned potential PET-MAD ranked its faces and endings, and with D3 chose the arrangement, and but for magnetic metals and some other magnets set the film's thinning and inner displacements and each slab's far face, which DFT holds as they are. r²SCAN+rVV10 in our DFT code (PAW, 480 eV, dipole correction) relaxed up to 6 Å on each side of the interface, and the same atoms of each slab alone, for up to three pairs of endings. The values are those of the pair with the highest work of separation less the cost of its two cuts, which is the potential's less what the bare slabs gain in DFT. Band edges are those of the unstrained bulk crystals in HSE06, plus any spin–orbit shift from r²SCAN in VASP, lined up by the atoms' potentials in each slab's middle, and followed to the interface along any field there.", "check_against_measurements": {"summary": "The barriers were compared with published measurements on 249 pairs, whatever face was measured and with a pair's two barriers related by its measured gap, and were 0.45 eV off for electrons and 0.53 for holes (root mean square), with the largest misses on wide gaps. Their differences between two substrates under one metal beat predicting none, though for electrons only narrowly without the gaps of over 5 eV, but those between two metals on one substrate didn't: they were 0.44 eV off against 0.38, though 70% of those measured at 0.2 eV or more had the right sign. The works were compared with those of 62 pairs, mostly from liquid drops on ceramics or glass and then raised by 28% (the median by which the solid metals' calculated surface energies exceed their liquids' measured surface tensions), and were 0.76 J/m² too high on average, most of all on nitrides, SiC and diamond, and their differences were worse than predicting none (1.04 against 0.54 J/m²). The dipole is unchecked. Where two metals' barriers were calculated to differ by 0.65 eV or more, the measured difference was typically a third of that, so a ranking of metals is the calculation's, and may not hold in real contacts. The 25 electron barriers that were calculated at 0.6 eV or less, with 1.5 eV or more for holes, were 0.5 eV too low on average. About a fifth of the library was added after this comparison: most of its magnets, ordered alloys and semimetals, every crystal of over 24 atoms, and those with Pr, Nd or a noble gas. Eleven electron barriers with those metals, seven of them Cr's, were then 0.77 eV off, or 0.43 without Cr on BN, which was 2.2 eV too low. Three more were stopped unfinished.", "properties": {"electron barrier": {"bar": "missed, with an error in a change of substrate of 0.63 eV, against a bar of 0.40 and 1.31 for predicting no change", "least_change_taken_as_resolved": "0.65 eV"}, "hole barrier": {"bar": "missed, with an error in a change of substrate of 0.80 eV, against a bar of 0.40 and 1.71 for predicting no change", "least_change_taken_as_resolved": "0.8 eV"}}, "failed": {"a barrier's change between two metals on one substrate": "an error of 0.44 eV, against a bar of 0.40 and 0.38 for predicting no change", "work of separation": "an error in a change of 1.04 J/m², against a bar of 0.45 and 0.54 for predicting no change"}}, "known_limit": "Against measurements of liquid metals on crystals with a gap, this method's works of separation did worse than predicting no change. They are those of ideal, clean faces, and can be many times the measured ones, above all on diamond, SiC and nitrides. Our DFT code often warns that a k-mesh, which is shifted off Γ, lacks the crystal's symmetry. For 107 bulk crystals with that warning, the HSE06 gaps were within 0.1 eV of VASP's. Its effect on the slabs is untested.", "warnings": ["Nothing tests how far the two crystals would react in time, or whether this interface could be grown. Other faces, endings or oxygen contents can give very different values."], "caution": "Some of these results are doubtful; see the notes after them.", "substrate": {"formula": "Ba4As2O", "space_group": "I4/mmm", "lattice_lengths_A": [5.136, 5.136, 17.242], "face": "(001)", "cells_in_the_ending": 1, "outer_planes_before_relaxing": "Ba, As at 0.7 Å", "on_the_relaxed_bare_face": "each element's outermost atom lies at a depth of 0.0 Å for Ba, 0.6 Å for As and 2.5 Å for O", "hse06_gap_eV": 1.13, "r2scan_rvv10_gap_without_spin_orbit_coupling_eV": 0.94, "spin_orbit_coupling_included": true, "bare_ionisation_energy_eV": 3.37, "bare_electron_affinity_eV": 2.24}, "film": {"formula": "W", "space_group": "Im-3m", "lattice_lengths_A": [3.159, 3.159, 3.159], "face": "(100)", "cells_in_the_ending": 1, "outer_planes_before_relaxing": "W, W at 1.6 Å", "note": "The lattice lengths are the unstrained crystal's, and the bare levels the strained film's.", "bare_work_function_eV": 4.18}, "fit": "5 cells of W(100) on 2 of Ba₄As₂O(001), with [012] along [1-10], in 52.8 Å² and 82 atoms; the film is strained by +2.8% and +2.8% in the plane and −1.9% along its normal", "values": {"electron_barrier_eV": -0.04, "hole_barrier_eV": 1.18, "work_of_separation_J_per_m2": 1.74, "shortest_distance_across_A": 2.6, "interface_dipole_eV": 1.98}, "standard_errors": {"electron_barrier_eV": 0.2, "hole_barrier_eV": 0.2, "interface_dipole_eV": 0.2}, "definitions": {"electron_barrier_eV": "The substrate's conduction edge less the Fermi level.", "hole_barrier_eV": "The Fermi level less the substrate's valence edge.", "work_of_separation_J_per_m2": "The energy to part the interface into two relaxed slabs, with the film still strained.", "shortest_distance_across_A": "The shortest distance between an atom of the substrate and one of the film.", "interface_dipole_eV": "How far joining raises the film's levels against the substrate's, from where a common vacuum level puts them.", "standard_errors": "Rough allowances for tied endings, a field in a slab, charge in r²SCAN's bands or a semimetal's gap on the k-mesh. They aren't statistical, and leave out the method's own error."}, "search": ["the learned potential PET-MAD, with D3's dispersion, relaxed 32 placings, and has a work of separation of 1.69 J/m² for this one", "Ba₄As₂O ends, before relaxing and in one cell of its face, in Ba, As at 0.7 Å"], "other_endings": [], "bonding": "shortest distance across 2.60 Å (W–Ba, the film's atom first); contacts within 1.17 times their covalent radii and 0.7 Å of both atoms' shortest: W–Ba 11.4 per nm² at 2.60–3.63 Å, W–As 7.6 per nm² at 2.76 Å", "structure": {"cell_A": [[5.136, 5.136, 0.0], [-5.136, 5.136, 0.0], [0.0, 0.0, 50.4]], "symbols": "Ba As Ba Ba O As Ba Ba As Ba Ba O As Ba Ba As Ba Ba O As Ba Ba As Ba Ba O As Ba Ba As Ba Ba O As Ba Ba As Ba Ba O As Ba W W W W W W W W W W W W W W W W W W W W W W W W W W W W W W W W W W W W W W W W", "substrate_atoms": 42, "positions_from_the_learned_potential_A": [[0.0, 0.01, 7.24], [2.56, 2.57, 7.97], [-2.57, 5.14, 10.21], [-0.0, 2.57, 10.22], [0.0, 0.0, 9.8], [2.57, 2.57, 12.71], [0.0, 0.0, 13.39], [2.57, 2.57, 15.97], [0.0, 0.0, 16.65], [0.0, 2.57, 18.99], [-2.57, 5.14, 18.99], [2.57, 2.57, 18.99], [0.0, 0.0, 21.33], [2.57, 2.57, 22.01], [0.0, 0.0, 24.59], [2.57, 2.57, 25.27], [-2.56, 4.79, 27.62], [0.34, 2.58, 27.61], [0.0, 10.26, 27.51], [-2.56, 7.7, 30.18], [-0.0, 10.26, 30.22], [0.0, 5.15, 7.24], [2.56, 7.7, 7.97], [2.57, 5.14, 10.21], [-0.0, 7.71, 10.22], [0.0, 5.14, 9.8], [-2.57, 2.57, 12.71], [0.0, 5.14, 13.39], [-2.57, 2.57, 15.97], [0.0, 5.14, 16.65], [0.0, 7.7, 18.99], [2.57, 5.14, 18.99], [-2.57, 2.57, 18.99], [0.0, 5.14, 21.33], [-2.57, 2.57, 22.01], [0.0, 5.14, 24.59], [-2.57, 2.57, 25.27], [2.56, 5.48, 27.6], [-0.35, 7.69, 27.61], [0.0, 5.13, 27.39], [2.57, 7.69, 30.18], [-0.0, 5.12, 30.32], [0.01, 5.13, 43.16], [2.05, 6.16, 41.84], [-0.0, 5.13, 40.21], [2.05, 6.16, 38.7], [-0.0, 5.13, 37.11], [2.03, 6.15, 35.6], [0.0, 5.13, 33.88], [-1.17, 7.33, 32.54], [3.09, 4.11, 43.16], [0.0, 10.27, 41.84], [3.08, 4.11, 40.21], [-0.0, 10.27, 38.7], [3.07, 4.11, 37.12], [-0.0, 10.27, 35.67], [3.05, 4.1, 34.03], [2.22, 6.31, 32.54], [-1.02, 2.05, 43.16], [1.03, 3.08, 41.84], [-1.03, 2.05, 40.21], [1.03, 3.08, 38.7], [-1.03, 2.06, 37.12], [1.02, 3.1, 35.6], [-1.03, 2.08, 34.03], [-2.22, 3.95, 32.54], [-3.08, 6.16, 43.16], [-1.03, 7.19, 41.84], [-3.08, 6.16, 40.21], [-1.03, 7.19, 38.7], [-3.08, 6.16, 37.12], [-1.02, 7.16, 35.61], [-3.04, 6.16, 34.03], [1.18, 2.92, 32.54], [1.03, 8.22, 43.16], [-2.05, 4.11, 41.84], [1.03, 8.22, 40.21], [-2.06, 4.11, 38.7], [1.02, 8.21, 37.12], [-2.03, 4.11, 35.6], [1.03, 8.17, 34.03], [0.01, 10.26, 32.81]], "relaxed_positions_A": [[0.0, 0.01, 7.24], [2.56, 2.57, 7.97], [-2.57, 5.14, 10.21], [-0.0, 2.57, 10.22], [0.0, 0.0, 9.8], [2.57, 2.57, 12.71], [0.0, 0.0, 13.39], [2.57, 2.57, 15.97], [0.0, 0.0, 16.65], [0.0, 2.57, 18.99], [-2.57, 5.14, 18.99], [2.57, 2.57, 18.99], [0.0, 0.0, 21.33], [2.57, 2.57, 22.01], [0.0, 0.0, 24.59], [2.57, 2.57, 25.27], [-2.56, 4.79, 27.6], [0.34, 2.58, 27.6], [0.0, 10.27, 27.38], [-2.57, 7.7, 30.17], [-0.0, 10.27, 30.21], [0.0, 5.15, 7.24], [2.56, 7.7, 7.97], [2.57, 5.14, 10.21], [-0.0, 7.71, 10.22], [0.0, 5.14, 9.8], [-2.57, 2.57, 12.71], [0.0, 5.14, 13.39], [-2.57, 2.57, 15.97], [0.0, 5.14, 16.65], [0.0, 7.7, 18.99], [2.57, 5.14, 18.99], [-2.57, 2.57, 18.99], [0.0, 5.14, 21.33], [-2.57, 2.57, 22.01], [0.0, 5.14, 24.59], [-2.57, 2.57, 25.27], [2.56, 5.48, 27.6], [-0.34, 7.69, 27.6], [-0.0, 5.13, 27.32], [2.57, 7.7, 30.17], [0.0, 5.13, 30.34], [0.01, 5.13, 43.23], [2.06, 6.16, 41.91], [0.0, 5.13, 40.27], [2.06, 6.16, 38.77], [0.0, 5.13, 37.18], [2.03, 6.16, 35.65], [0.0, 5.13, 33.97], [-1.21, 7.45, 32.57], [3.09, 4.11, 43.23], [0.0, 10.27, 41.91], [3.08, 4.11, 40.27], [0.0, 10.27, 38.77], [3.08, 4.11, 37.18], [0.0, 10.27, 35.71], [3.04, 4.11, 34.09], [2.32, 6.35, 32.57], [-1.02, 2.05, 43.23], [1.03, 3.08, 41.91], [-1.03, 2.05, 40.27], [1.03, 3.08, 38.77], [-1.02, 2.06, 37.18], [1.03, 3.1, 35.65], [-1.02, 2.09, 34.09], [-2.32, 3.92, 32.57], [-3.07, 6.16, 43.23], [-1.02, 7.19, 41.91], [-3.08, 6.16, 40.27], [-1.03, 7.19, 38.77], [-3.08, 6.16, 37.18], [-1.03, 7.16, 35.65], [-3.04, 6.15, 34.09], [1.21, 2.82, 32.57], [1.03, 8.21, 43.23], [-2.05, 4.11, 41.91], [1.03, 8.21, 40.27], [-2.05, 4.1, 38.77], [1.02, 8.21, 37.18], [-2.03, 4.1, 35.65], [1.02, 8.17, 34.09], [-0.0, 10.27, 32.8]], "largest_force_eV_per_A": 0.043}, "notes_on_the_results": {"warnings": ["The Fermi level has reached r²SCAN's own conduction band, whose carriers hold it back, so the barriers are less sure. The edges are read just behind the relaxed atoms.", "A negative barrier's size isn't reliable, since the edges were corrected after the charge had settled, and the k-mesh misses the band's extremum. It means that there is little or no barrier, and that the other is about the gap."]}, "run_times": ["structure search with the learned potential PET-MAD and D3 (82 atoms): 98 s on 16 vCPUs (AMD EPYC).", "r²SCAN+rVV10 potentials and edges of a bulk crystal in our DFT code (7 atoms): 6 s on 16 vCPUs (AMD EPYC).", "HSE06 band edges of a bulk crystal in our DFT code (7 atoms): 10 s on 16 vCPUs (AMD EPYC).", "r²SCAN+rVV10 relaxation of a slab in our DFT code, 3 runs (40 to 82 atoms): 31 to 228 s each on 16 vCPUs (AMD EPYC).", "r²SCAN+rVV10 single point of a slab in our DFT code, 3 runs (40 to 82 atoms): 22 to 344 s each on 16 vCPUs (AMD EPYC, Intel Xeon)."]}